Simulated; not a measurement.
{"material": "F-43m SiC(111)B on Fm-3m HfO₂(111)", "family": "junctions of semiconductors and insulators", "design": {"substrate": "HfO2 Fm-3m", "film": "SiC", "fit": 1}, "method": "One abrupt interface between two stoichiometric slabs in vacuum, at 0 K, with the film strained to the substrate. Indices are on the axes of each space group's standard setting. Each crystal was relaxed beforehand in r²SCAN+rVV10 in VASP. The learned potential PET-MAD ranked its faces and endings, and with D3 chose the arrangement, and but for magnetic metals and some other magnets set the film's thinning and inner displacements and each slab's far face, which DFT holds as they are. r²SCAN+rVV10 in our DFT code (PAW, 480 eV, dipole correction) relaxed up to 6 Å on each side of the interface, and the same atoms of each slab alone, for up to three pairs of endings. The values are those of the pair whose joined cell has the lowest energy in that DFT, once their unlike far faces are allowed for. The joined cells have the same atoms, and what one far face costs more than another is taken from single points of the same method, on slabs as wide as one repeat of the ending, which have those far faces, as the potential relaxed them, under the same top. Band edges are those of the unstrained bulk crystals in HSE06, plus any spin–orbit shift, lined up by the atoms' potentials in each slab's middle, and followed to the interface along any field there. The spin–orbit shifts of HfO₂ are from r²SCAN in VASP.", "check_against_measurements": {"summary": "The valence offsets were compared with published measurements on 103 pairs, whatever face was measured, and the conduction offsets on 40, many of them derived from measured gaps. They were 0.91 and 0.93 eV off (root mean square). Half of the valence offsets were within 0.38 eV, but 19 missed by over 1 eV, and the worst by 3.9 eV. Sorted afterwards, those with a face that is said to be made neutral by a partly filled plane, or with a warning of a field, did no better than predicting no change, and those with a gap of over 6 eV were about 1.2 eV off. The work and the dipole are unchecked. About a fifth of the library was added after this comparison: most of its magnets, ordered alloys and semimetals, every crystal of over 24 atoms, and those with Pr, Nd or a noble gas.", "properties": {"valence offset": {"bar": "missed, with a mean error in a change of 0.92 eV, against a bar of 0.35 and 1.76 for predicting no change", "least_change_taken_as_resolved": "0.95 eV"}, "conduction offset": {"bar": "missed, with a mean error in a change of 0.70 eV, against a bar of 0.35 and 1.42 for predicting no change", "least_change_taken_as_resolved": "0.95 eV"}}}, "known_limit": "Our DFT code often warns that a k-mesh, which is shifted off Γ, lacks the crystal's symmetry. For 107 bulk crystals with that warning, the HSE06 gaps were within 0.1 eV of VASP's. Its effect on the slabs is untested.", "warnings": ["Nothing tests how far the two crystals would react in time, or whether this interface could be grown. Other faces, endings or oxygen contents can give very different values."], "caution": "Some of these results are doubtful; see the notes after them.", "substrate": {"formula": "HfO2", "space_group": "Fm-3m", "lattice_lengths_A": [5.038, 5.038, 5.038], "face": "(111)", "cells_in_the_ending": 1, "outer_planes_before_relaxing": "O, Hf at 0.7 Å, O at 1.5 Å, O at 2.9 Å", "on_the_relaxed_bare_face": "each element's outermost atom lies at a depth of 0.0 Å for O and 0.8 Å for Hf", "hse06_gap_eV": 5.43, "r2scan_rvv10_gap_without_spin_orbit_coupling_eV": 4.29, "spin_orbit_coupling_included": true, "bare_ionisation_energy_eV": 7.87, "bare_electron_affinity_eV": 2.43}, "film": {"formula": "SiC", "space_group": "F-43m", "lattice_lengths_A": [4.35, 4.35, 4.35], "face": "(111)B", "cells_in_the_ending": 4, "outer_planes_before_relaxing": "Si, C₄ at 1.9 Å, Si₄ at 2.5 Å", "on_the_relaxed_bare_face": "each element's outermost atom lies at a depth of 0.0 Å for Si and 0.9 Å for C", "note": "The lattice lengths are the unstrained crystal's, and the bare levels the strained film's.", "hse06_gap_eV": 2.22, "r2scan_rvv10_gap_without_spin_orbit_coupling_eV": 1.68, "spin_orbit_coupling_included": false, "bare_ionisation_energy_eV": 5.91, "bare_electron_affinity_eV": 3.68}, "fit": "4 cells of SiC(111)B on 3 of HfO₂(111), with [1-10] along [1-21], in 33.0 Å² and 135 atoms; the film is strained by +0.3% and +0.3% in the plane and +0.0% along its normal", "values": {"valence_offset_eV": 3.93, "conduction_offset_eV": 0.72, "work_of_separation_J_per_m2": 1.27, "shortest_distance_across_A": 1.69, "interface_dipole_eV": 1.97, "alignment": "staggered (type II), with the lower conduction edge in HfO₂ and the higher valence edge in SiC"}, "standard_errors": {"valence_offset_eV": 0.09, "conduction_offset_eV": 0.09, "interface_dipole_eV": 0.09}, "definitions": {"valence_offset_eV": "The film's valence edge less the substrate's.", "conduction_offset_eV": "The film's conduction edge less the substrate's.", "work_of_separation_J_per_m2": "The energy to part the interface into two relaxed slabs, with the film still strained.", "shortest_distance_across_A": "The shortest distance between an atom of the substrate and one of the film.", "interface_dipole_eV": "How far joining raises the film's levels against the substrate's, from where a common vacuum level puts them.", "standard_errors": "Rough allowances for tied endings, a field in a slab, charge in r²SCAN's bands or a semimetal's gap on the k-mesh. They aren't statistical, and leave out the method's own error."}, "search": ["the learned potential PET-MAD, with D3's dispersion, relaxed 32 placings of 2 pairs of endings, and has a work of separation of 1.66 J/m² for this one", "HfO₂ ends, before relaxing and in one cell of its face, in O, Hf at 0.7 Å, O at 1.5 Å, O at 2.9 Å", "SiC(111)B is made neutral by a partly filled outer plane, and ends, before relaxing and in 4 cells of its face, in Si, C₄ at 1.9 Å, Si₄ at 2.5 Å"], "other_endings": ["in the same DFT with SiC ending in C₃, Si₄ at 0.6 Å, C₄ at 2.5 Å, which ranks 0.49 J/m² behind: valence offset +1.22 eV, conduction offset −1.98 eV, dipole +1.02 eV and work of separation 1.67 J/m², with a bare ionisation energy of 7.66 eV for SiC and C–O nearest across (its joined cell's furthest atom, of O, moved 0.54 Å; less sure, for a field in a slab and states deep in a bare slab's gap)"], "bonding": "shortest distance across 1.69 Å (Si–O, the film's atom first); contacts within 1.17 times their covalent radii and 0.7 Å of both atoms' shortest: Si–O 3.0 per nm² at 1.69 Å", "structure": {"cell_A": [[0.0, 6.17, 0.0], [-5.344, -3.085, 0.0], [0.0, 0.0, 56.0]], "symbols": "O Hf O O Hf O O Hf O O Hf O O Hf O O Hf O O Hf O O Hf O O Hf O O Hf O O Hf O O Hf O O Hf O O Hf O O Hf O O Hf O O Hf O O Hf O O Hf O O Hf O O Hf O Si Si Si C C C C Si Si Si Si C C C C Si Si Si Si C C C C Si Si Si Si C C C C Si Si Si Si C C C C Si Si Si Si C C C C Si Si Si Si C C C C Si Si Si Si C C C C Si Si Si Si C C C C Si", "substrate_atoms": 63, "positions_from_the_learned_potential_A": [[-3.56, 2.06, 6.82], [-3.57, -0.01, 7.62], [-1.78, 1.03, 8.35], [-3.56, -0.0, 9.75], [-1.79, 1.03, 10.5], [-3.56, 2.06, 11.22], [-1.78, 1.03, 12.69], [-3.56, 2.06, 13.42], [-3.56, 0.0, 14.15], [-3.56, 2.06, 15.6], [-3.56, 0.0, 16.33], [-1.78, 1.03, 17.05], [-3.56, 0.0, 18.51], [-1.78, 1.03, 19.24], [-3.56, 2.06, 19.96], [-1.78, 1.03, 21.44], [-3.56, 2.06, 22.11], [-3.55, 0.09, 22.93], [-3.56, 2.19, 24.38], [-3.56, 0.13, 25.01], [-1.78, 1.03, 25.76], [-5.34, -1.03, 6.82], [-0.0, 6.16, 7.62], [-3.56, 4.11, 8.35], [-5.34, 3.08, 9.75], [-3.57, -2.06, 10.5], [-0.0, 2.06, 11.22], [-3.56, -2.06, 12.69], [-5.34, -1.03, 13.42], [-0.0, 0.0, 14.15], [-5.34, -1.03, 15.6], [-0.0, 0.0, 16.33], [-3.56, -2.06, 17.05], [-0.0, 0.0, 18.51], [-3.56, 4.11, 19.24], [-5.34, -1.03, 19.96], [-3.57, -2.05, 21.5], [-0.0, 2.06, 22.1], [-0.06, 6.12, 22.93], [-5.26, -1.08, 24.34], [-0.12, -0.06, 25.0], [-3.62, -2.0, 26.11], [-1.78, 5.14, 6.82], [-1.78, 3.08, 7.62], [-5.34, 1.03, 8.35], [-1.78, 3.08, 9.75], [-0.01, 4.11, 10.5], [-1.78, 5.14, 11.22], [-0.0, 4.11, 12.69], [-1.78, -1.03, 13.42], [-1.78, 3.09, 14.15], [-1.78, -1.03, 15.6], [-1.78, 3.09, 16.33], [-0.0, 4.11, 17.05], [-1.78, 3.09, 18.51], [0.0, 4.11, 19.24], [-1.78, -1.03, 19.96], [-5.34, 1.03, 21.44], [-1.78, -1.03, 22.11], [-1.73, 3.05, 22.91], [-1.88, 5.07, 24.37], [-1.65, 3.01, 24.99], [-5.34, 1.03, 25.77], [-0.04, 4.13, 49.18], [-0.04, 1.12, 49.18], [-2.78, -0.46, 49.18], [-3.65, -1.97, 48.9], [-3.65, 1.05, 48.89], [-0.92, 2.62, 48.89], [-0.96, -0.46, 48.94], [-3.62, 1.09, 47.01], [-3.62, -2.01, 47.01], [-0.96, -0.46, 46.93], [-0.96, 2.63, 47.01], [-1.85, 4.17, 46.38], [-1.85, 1.09, 46.38], [-4.52, -0.46, 46.36], [-4.51, 2.63, 46.38], [-1.84, 1.09, 44.48], [-1.84, 4.17, 44.48], [-4.52, 2.63, 44.48], [-4.52, -0.46, 44.48], [-0.06, 4.17, 43.85], [-0.06, 1.09, 43.85], [-2.74, -0.46, 43.85], [-2.74, 2.63, 43.85], [-0.06, 1.09, 41.97], [-0.06, 4.17, 41.97], [-2.74, 2.63, 41.97], [-2.74, -0.46, 41.97], [-3.63, 1.09, 41.34], [-3.63, -2.0, 41.34], [-0.95, -0.46, 41.34], [-0.95, 2.63, 41.34], [-3.63, -2.0, 39.46], [-3.63, 1.09, 39.46], [-0.95, 2.63, 39.46], [-0.95, -0.46, 39.46], [-1.84, 1.09, 38.83], [-1.84, 4.17, 38.83], [-4.52, 2.63, 38.83], [-4.52, -0.46, 38.83], [-1.84, 4.17, 36.94], [-1.84, 1.09, 36.94], [-4.52, -0.46, 36.94], [-4.52, 2.63, 36.94], [-0.06, 1.09, 36.32], [-0.06, 4.17, 36.32], [-2.74, 2.63, 36.32], [-2.74, -0.46, 36.32], [-0.06, 4.17, 34.43], [-0.06, 1.09, 34.43], [-2.74, -0.46, 34.43], [-2.74, 2.63, 34.43], [-3.63, -2.0, 33.8], [-3.63, 1.09, 33.8], [-0.95, 2.63, 33.8], [-0.95, -0.46, 33.8], [-3.61, 1.08, 31.9], [-3.63, -2.0, 31.94], [-0.96, -0.45, 31.9], [-0.96, 2.61, 31.9], [-1.86, 4.17, 31.35], [-1.85, 1.08, 31.17], [-4.51, -0.47, 31.35], [-4.51, 2.63, 31.35], [-1.84, 1.08, 29.09], [-1.78, 4.17, 29.47], [-4.54, 2.57, 29.47], [-4.55, -0.41, 29.47], [-0.06, 4.17, 28.99], [-5.28, -2.01, 28.73], [-2.8, -0.56, 28.73], [-2.79, 2.74, 28.73], [-3.63, -2.0, 27.77]], "relaxed_positions_A": [[-3.56, 2.06, 6.82], [-3.57, -0.01, 7.62], [-1.78, 1.03, 8.35], [-3.56, -0.0, 9.75], [-1.79, 1.03, 10.5], [-3.56, 2.06, 11.22], [-1.78, 1.03, 12.69], [-3.56, 2.06, 13.42], [-3.56, 0.0, 14.15], [-3.56, 2.06, 15.6], [-3.56, 0.0, 16.33], [-1.78, 1.03, 17.05], [-3.56, 0.0, 18.51], [-1.78, 1.03, 19.24], [-3.56, 2.06, 19.96], [-1.78, 1.03, 21.43], [-3.56, 2.06, 22.17], [-3.56, 0.08, 22.92], [-3.55, 2.18, 24.33], [-3.56, 0.12, 25.05], [-1.78, 1.03, 25.71], [-5.34, -1.03, 6.82], [-0.0, 6.16, 7.62], [-3.56, 4.11, 8.35], [-5.34, 3.08, 9.75], [-3.57, -2.06, 10.5], [-0.0, 2.06, 11.22], [-3.56, -2.06, 12.69], [-5.34, -1.03, 13.42], [0.0, 0.0, 14.15], [-5.34, -1.03, 15.6], [0.0, 0.0, 16.33], [-3.56, -2.06, 17.05], [0.0, 0.0, 18.51], [-3.56, 4.11, 19.24], [-5.34, -1.03, 19.96], [-3.57, -2.05, 21.48], [0.0, 2.06, 22.16], [-0.06, 6.13, 22.92], [-5.26, -1.09, 24.31], [-0.1, -0.06, 25.04], [-3.6, -2.03, 25.98], [-1.78, 5.14, 6.82], [-1.78, 3.08, 7.62], [-5.34, 1.03, 8.35], [-1.78, 3.08, 9.75], [-0.01, 4.11, 10.5], [-1.78, 5.14, 11.22], [0.0, 4.11, 12.69], [-1.78, -1.03, 13.42], [-1.78, 3.09, 14.15], [-1.78, -1.03, 15.6], [-1.78, 3.09, 16.33], [0.0, 4.11, 17.05], [-1.78, 3.09, 18.51], [0.0, 4.11, 19.24], [-1.78, -1.03, 19.96], [-5.34, 1.03, 21.42], [-1.79, -1.03, 22.17], [-1.72, 3.06, 22.91], [-1.89, 5.09, 24.33], [-1.68, 3.02, 25.04], [-5.34, 1.03, 25.67], [-0.03, 4.11, 48.98], [-0.03, 1.11, 48.98], [-2.77, -0.47, 48.98], [-3.63, -1.99, 48.7], [-3.63, 1.04, 48.7], [-0.91, 2.61, 48.7], [-0.94, -0.47, 48.74], [-3.61, 1.08, 46.82], [-3.61, -2.02, 46.82], [-0.94, -0.47, 46.73], [-0.95, 2.61, 46.82], [-1.84, 4.15, 46.19], [-1.84, 1.07, 46.18], [-4.51, -0.47, 46.16], [-4.5, 2.61, 46.18], [-1.83, 1.07, 44.29], [-1.83, 4.16, 44.29], [-4.5, 2.62, 44.29], [-4.5, -0.47, 44.29], [-0.05, 4.16, 43.66], [-0.05, 1.07, 43.66], [-2.72, -0.47, 43.66], [-2.72, 2.62, 43.66], [-0.05, 1.07, 41.78], [-0.05, 4.16, 41.78], [-2.72, 2.62, 41.78], [-2.72, -0.47, 41.78], [-3.61, 1.07, 41.15], [-3.61, -2.01, 41.15], [-0.94, -0.47, 41.15], [-0.94, 2.62, 41.15], [-3.61, -2.01, 39.26], [-3.61, 1.07, 39.26], [-0.94, 2.62, 39.26], [-0.94, -0.47, 39.26], [-1.83, 1.07, 38.63], [-1.83, 4.16, 38.63], [-4.5, 2.62, 38.63], [-4.5, -0.47, 38.63], [-1.83, 4.16, 36.75], [-1.83, 1.07, 36.75], [-4.5, -0.47, 36.75], [-4.5, 2.62, 36.75], [-0.05, 1.07, 36.12], [-0.05, 4.16, 36.12], [-2.72, 2.62, 36.12], [-2.72, -0.47, 36.12], [-0.05, 4.16, 34.24], [-0.05, 1.07, 34.24], [-2.72, -0.47, 34.24], [-2.72, 2.62, 34.24], [-3.61, -2.01, 33.61], [-3.61, 1.07, 33.61], [-0.94, 2.62, 33.61], [-0.94, -0.47, 33.61], [-3.6, 1.07, 31.71], [-3.61, -2.01, 31.74], [-0.95, -0.46, 31.71], [-0.95, 2.61, 31.71], [-1.84, 4.16, 31.14], [-1.83, 1.07, 30.97], [-4.5, -0.48, 31.14], [-4.5, 2.62, 31.14], [-1.83, 1.07, 28.96], [-1.74, 4.16, 29.28], [-4.54, 2.53, 29.28], [-4.55, -0.39, 29.28], [-0.05, 4.16, 28.68], [-5.28, -2.03, 28.53], [-2.79, -0.56, 28.52], [-2.76, 2.71, 28.53], [-3.61, -2.02, 27.67]], "largest_force_eV_per_A": 0.041}, "notes_on_the_results": {"warnings": ["The slab of SiC carries a field, by which its levels are put 0.58 eV higher at the interface than in its middle. The values are less sure for that.", "Alone, the slab of SiC has states deep in its gap, as a face that isn't fully reconstructed does. Its bare levels, the dipole and the work may therefore be far from a real surface's, and so may the line-up where the crystals hardly bond.", "The joined cell has rearranged, moving an atom of Si in SiC by 2.0 Å, and another search could end elsewhere.", "Alone, the slab of SiC has rearranged, moving an atom of Si by 2.0 Å, much as in the joined cell. Its bare levels are that slab's, and the work is measured against it.", "The comparison with measurements ranked the pairs of endings by their works of separation less the learned potential's costs of cutting their faces, and wasn't repeated with this ranking."]}, "run_times": ["structure search with the learned potential PET-MAD and D3 (135 atoms): 675 s on 16 vCPUs (AMD EPYC).", "r²SCAN+rVV10 potentials and edges of a bulk crystal in our DFT code, 2 runs (2 to 3 atoms): 6 to 7 s each on 16 vCPUs (Intel Xeon).", "HSE06 band edges of a bulk crystal in our DFT code, 2 runs (2 to 3 atoms): 8 s each on 16 vCPUs (Intel Xeon).", "r²SCAN+rVV10 relaxation of a slab in our DFT code, 5 runs (63 to 135 atoms): 83 to 814 s each on 16 vCPUs (AMD EPYC, Intel Xeon).", "r²SCAN+rVV10 single point of a slab in our DFT code, 5 runs (63 to 135 atoms): 25 to 268 s each on 16 vCPUs (AMD EPYC, Intel Xeon).", "r²SCAN+rVV10 single points of two or three slabs that differ in their far faces, for the ranking, in our DFT code (72 to 80 atoms): 208 s on 16 vCPUs (Intel Xeon).", "HSE06 band edges of HfO₂, at listed points and over the zone, in our DFT code (3 atoms): 7 s on 16 vCPUs (Intel Xeon).", "HSE06 band edges of SiC, at listed points and over the zone, in our DFT code (2 atoms): 7 s on 16 vCPUs (Intel Xeon)."]}